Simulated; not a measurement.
{"subject": "Segregation of Ag to the Σ11 (113)[1-10] symmetric tilt boundary of Mo (bcc)", "series": ["Guests at the Σ11 (113)[1-10] symmetric tilt boundary of Mo (bcc), in which the guest changes", "Ag at the grain boundaries of Mo (bcc), in which the boundary changes", "Ag at the Σ11 (113)[1-10] symmetric tilt boundary of bcc metals, in which the host changes"], "method": "Plane-wave PAW r²SCAN, at a cutoff of 450 eV, with no spin–orbit coupling, zero-point energy or entropy. The periodic cell has 168 sites and one guest for every 0.99 nm² of the boundary, 10.0 Å from its images. Its size is fixed, and its second boundary, whose atoms are held, is 13.6 Å away. The learned potential PET-MAD proposed forms at the boundary from 31 starts. r²SCAN relaxed 6 of those forms, mostly the likeliest to be lowest. The perfect crystal, in a cell of 128 sites, was searched likewise. The starts had the guest both on sites and in holes, and an atom that it replaces goes to the perfect crystal. A guest beside a vacancy wasn't tried, and a large one may lie lower there. Relaxations ran to 0.015 eV/Å, looser than the program's default, on 4 k-points with a Gaussian smearing of 0.25 eV. Each energy is a single point on 22 k-points, at a smearing of 0.15 eV, with a search for lower electronic states, extrapolated to no smearing. In those the program solves a few k-points and interpolates to the rest, which isn't its default, and the search's trials take a coarser mesh. The other cells' meshes are about as dense. The other methods are such single points on r²SCAN's lowest structures, scaled to their own volume of Mo: PBEsol (330 eV, lengths × 0.9932) and RPBE (330 eV, lengths × 1.008). Neighbours are an element's atoms up to 1.25 times as far as its nearest. A segregation energy is a form's energy less that of the guest's lowest form in the perfect crystal, so a negative one means that the boundary binds it. Whether the guest would dissolve or precipitate isn't tested.", "known_errors": "In our tests on 14 cases in metals, twice the area moved the lowest segregation energy by 0.04 eV on average (6% of the mean size, and at most 0.20 eV), and the change in the work of separation by 0.05 eV on average (5% of the mean size, and at most 0.39 eV). Harder searches on other potentials found a form over 0.05 eV lower, in the bulk or at the boundary, in none of 40 random cases, and on the faces in 1 of 40.", "lab_check": "This sort missed its lab check, of segregation energies in metals. Differences between guests' enthalpies in one metal were off by 0.43 eV, or 139% of their measured size. The median of three of our higher-energy boundaries stood for a polycrystal. Ours is the lowest site's energy at 0 K, while a measurement is made hot, and averages over many sites.", "clean_boundary": {"method": "r²SCAN", "crystal": "bcc", "sigma": 11, "disorientation_deg": 50.48, "energy_J_m2": 2.032, "excess_volume_A": 0.28, "work_of_separation_J_m2": 4.6, "roomiest_hole_radius_A": 2.22, "roomiest_hole_radius_in_the_bulk_A": 1.76, "repeat_in_coincidence_cells": 1, "found_by": "A search of 5,109 trials on interatomic potentials, ranked by the learned PET-MAD, varied the grains' slide, the boundary's number of atoms and its repeat, at the crystal's composition. r²SCAN relaxed the lowest candidates, and this is the lowest of those that ended soundly, or the simplest that ties with it."}, "in_the_perfect_crystal": [{"form": "in place of Mo", "r²SCAN": {"site_without_the_guest": {"neighbours": "14 Mo at a mean 2.91 Å", "Voronoi_volume_A3": 15.6}, "guest_to_neighbours_A": {"Mo": [2.79, 2.79, 2.79, 2.79, 2.79, 2.79, 2.79, 2.79, 3.11, 3.11, 3.12, 3.12, 3.12, 3.12]}, "guest_Voronoi_volume_A3": 16.3, "largest_move_of_the_host_A": 0.06, "guest_Bader_charge_e": -0.61}}], "at_the_boundary": [{"form": "in place of Mo, 0.4 Å from the plane (the roomiest site)", "such_places_per_nm2": 3.04, "r²SCAN": {"site_without_the_guest": {"neighbours": "10 Mo at a mean 3.01 Å", "Voronoi_volume_A3": 19.8}, "guest_to_neighbours_A": {"Mo": [2.81, 3.0, 3.0, 3.02, 3.04, 3.14, 3.18, 3.18, 3.19, 3.2, 3.2, 3.25, 3.25, 3.3, 3.3]}, "guest_Voronoi_volume_A3": 20.4, "largest_move_of_the_host_A": 0.15, "guest_Bader_charge_e": -0.35, "segregation_energy_eV": -1.43}}, {"form": "in place of Mo, 2.0 Å from the plane", "such_places_per_nm2": 3.04, "r²SCAN": {"site_without_the_guest": {"neighbours": "8 Mo at a mean 2.75 Å", "Voronoi_volume_A3": 16.6}, "guest_to_neighbours_A": {"Mo": [2.56, 2.7, 2.7, 2.82, 2.82, 2.95, 2.96, 2.99]}, "guest_Voronoi_volume_A3": 17.8, "largest_move_of_the_host_A": 0.17, "guest_Bader_charge_e": -0.61, "segregation_energy_eV": -0.62}}, {"form": "in place of Mo, 2.3 Å from the plane", "such_places_per_nm2": 3.04, "r²SCAN": {"site_without_the_guest": {"neighbours": "11 Mo at a mean 2.85 Å", "Voronoi_volume_A3": 16.0}, "guest_to_neighbours_A": {"Mo": [2.58, 2.7, 2.72, 2.82, 2.82, 2.97, 2.97, 2.98, 3.21, 3.21]}, "guest_Voronoi_volume_A3": 17.8, "largest_move_of_the_host_A": 0.54, "guest_Bader_charge_e": -0.61, "segregation_energy_eV": -0.6}}, {"form": "in place of Mo, 0.2 Å from the plane (the tightest site)", "such_places_per_nm2": 3.04, "r²SCAN": {"site_without_the_guest": {"neighbours": "11 Mo at a mean 2.77 Å", "Voronoi_volume_A3": 15.1}, "guest_to_neighbours_A": {"Mo": [2.56, 2.61, 2.71, 2.71, 2.72, 2.72, 2.79, 2.87, 2.91, 3.02, 3.02]}, "guest_Voronoi_volume_A3": 15.6, "largest_move_of_the_host_A": 0.19, "guest_Bader_charge_e": -0.84, "segregation_energy_eV": -0.57}}, {"form": "in place of Mo, 1.1 Å from the plane", "such_places_per_nm2": 3.04, "r²SCAN": {"site_without_the_guest": {"neighbours": "11 Mo at a mean 2.83 Å", "Voronoi_volume_A3": 15.8}, "guest_to_neighbours_A": {"Mo": [2.6, 2.67, 2.71, 2.71, 2.76, 2.77, 2.79, 2.92, 3.14, 3.2, 3.2, 3.21, 3.21]}, "guest_Voronoi_volume_A3": 16.3, "largest_move_of_the_host_A": 0.11, "guest_Bader_charge_e": -0.65, "segregation_energy_eV": -0.56}}, {"form": "in place of Mo, 1.5 Å from the plane", "such_places_per_nm2": 3.04, "r²SCAN": {"site_without_the_guest": {"neighbours": "11 Mo at a mean 2.80 Å", "Voronoi_volume_A3": 15.4}, "guest_to_neighbours_A": {"Mo": [2.62, 2.65, 2.72, 2.72, 2.75, 2.75, 2.81, 2.92, 3.05, 3.15, 3.15]}, "guest_Voronoi_volume_A3": 16.2, "largest_move_of_the_host_A": 0.34, "guest_Bader_charge_e": -0.67, "segregation_energy_eV": -0.54}}], "lowest_form": {"segregation_energy_eV": {"r²SCAN": -1.43, "PBEsol": -1.32, "RPBE": -1.4}, "agreement": "The methods agree on the sign. In r²SCAN, PBEsol and RPBE the boundary binds the guest. They span 0.11 eV, or 8% of the largest."}, "cohesion": {"method": "The cell is parted at the weakest cut that was found for the clean boundary (others may be as weak) by 13 Å of vacuum, with a dipole correction, and relaxed. The change in the work of separation is the guest's energy on the faces less that in its lowest form at the boundary (Rice and Wang's measure), so a positive one strengthens it and a negative one embrittles it. This is ideal brittle parting, with no plasticity, and it matters only as far as the guest gathers there. r²SCAN relaxed 3 of the potential's forms on the faces. Some places that would also draw an added Mo atom out of the perfect crystal aren't counted for an added guest.", "lab_check": "This sort passed its lab check, of the sign of a guest's effect on cohesion in metals. Most of those measurements are loose, and the size of the change is unchecked.", "with_the_guest_in_its_lowest_form_on_or_just_under_either_face": {"form": "in place of Mo, 0.3 Å beyond the outermost plane of a face", "r²SCAN": {"site_without_the_guest": {"neighbours": "5 Mo at a mean 2.65 Å"}, "guest_off_that_site_A": 0.38, "guest_to_neighbours_A": {"Mo": [2.76, 2.89, 2.89, 2.98, 3.13, 3.13, 3.29]}, "largest_move_of_the_host_A": 0.14, "guest_Bader_charge_e": -0.41, "change_in_work_function_eV": 0.08, "segregation_energy_eV": -2.44}, "change_in_work_of_separation_eV_per_guest": {"r²SCAN": -1.01, "PBEsol": -1.01, "RPBE": -1.07}, "at_this_coverage": {"r²SCAN": {"J_m2": -0.16, "percent_of_the_clean_work": -3.6}}, "agreement": "The methods agree on the sign. In r²SCAN, PBEsol and RPBE it lowers the work of separation of the boundary. They span 0.06 eV, or 6% of the largest."}, "with_the_guest_left_where_that_cut_finds_it": {"form": "in place of Mo, 0.5 Å beneath the outermost plane of a face, though open to the vacuum", "r²SCAN": {"site_without_the_guest": {"neighbours": "8 Mo at a mean 2.83 Å"}, "guest_off_that_site_A": 0.37, "guest_to_neighbours_A": {"Mo": [2.84, 2.88, 2.88, 2.88, 2.89, 3.09, 3.09, 3.18, 3.18, 3.41]}, "largest_move_of_the_host_A": 0.14, "guest_Bader_charge_e": -0.49, "change_in_work_function_eV": -0.03, "segregation_energy_eV": -2.23}, "change_in_work_of_separation_eV_per_guest": {"r²SCAN": -0.8, "PBEsol": -0.8, "RPBE": -0.8}, "at_this_coverage": {"r²SCAN": {"J_m2": -0.13, "percent_of_the_clean_work": -2.8}}, "agreement": "The methods agree on the sign. In r²SCAN, PBEsol and RPBE it lowers the work of this parting, which isn't the easiest. They span 0.00 eV, or 0% of the largest."}}, "structure": {"about": "The lowest form at the boundary, relaxed in r²SCAN, in Å, from the guest outwards. The boundary is normal to z.", "cell": [[6.684, 7.389, 0.0], [-6.684, 7.389, 0.0], [0.0, 0.0, 27.151]], "atoms": "Ag 0.00 0.00 0.00; Mo 0.00 -2.81 0.03; Mo 2.25 1.98 0.01; Mo -2.25 1.98 0.01; Mo 0.00 2.72 1.32; Mo 0.00 2.76 -1.28; Mo 0.00 -1.25 -2.88; Mo 2.23 0.65 2.17; Mo -2.24 0.65 2.17; Mo 2.25 0.70 -2.15; Mo -2.25 0.70 -2.15; Mo 0.00 -1.31 2.92; Mo 2.21 -1.90 -1.42; Mo -2.22 -1.90 -1.42; Mo 2.21 -1.95 1.48; Mo -2.21 -1.95 1.48; Mo 0.00 1.42 -3.49; Mo 0.00 1.36 3.52; Mo 4.43 -0.05 0.19; Mo -4.44 -0.05 0.18; Mo 0.00 -3.90 -2.56; Mo 0.00 -3.97 2.59; Mo 2.23 3.44 2.59; Mo -2.23 3.44 2.59; Mo 2.22 3.51 -2.56; Mo -2.23 3.51 -2.56; Mo 2.23 -0.58 -4.39; Mo -2.23 -0.58 -4.39; Mo 2.23 -0.65 4.42; Mo -2.23 -0.65 4.42; Mo 2.22 4.73 0.03; Mo -2.22 4.73 0.03; Mo 2.23 -4.64 -1.28; Mo -2.23 -4.64 -1.28; Mo 2.23 -4.68 1.30; Mo -2.23 -4.67 1.30; Mo 4.46 -1.24 -2.85; Mo -4.46 -1.24 -2.85; Mo 4.45 -1.32 2.91; Mo -4.46 -1.31 2.91; Mo 0.00 -5.48 0.00; Mo 2.23 -3.21 -3.93; Mo -2.23 -3.21 -3.93; Mo 2.22 -3.28 3.98; Mo -2.23 -3.28 3.98; Mo 0.00 5.43 1.49; Mo 0.00 5.50 -1.42; Mo 0.00 4.10 3.98; Mo 0.00 4.18 -3.94; Mo 2.23 2.06 4.93; Mo 2.22 2.14 -4.90; Mo -2.24 2.06 4.93; Mo -2.23 2.14 -4.90; Mo 4.44 1.35 3.50; Mo 0.00 0.09 -5.81; Mo -4.45 1.35 3.50; Mo 4.45 1.43 -3.49; Mo -4.45 1.43 -3.49; Mo 0.00 0.01 5.85; Mo 0.00 -2.57 -5.35; Mo 0.00 -2.65 5.39; Mo 0.00 2.71 6.33; Mo 0.00 2.79 -6.29; Mo 0.00 -6.70 -2.15; Mo 0.00 -6.75 2.15; Mo 0.00 -5.25 -4.90; Mo 0.00 -5.33 4.92; Mo 4.45 0.09 -5.81; Mo -4.46 0.09 -5.81; Mo 4.45 0.01 5.84; Mo -4.46 0.01 5.84; Mo 2.22 -1.91 -6.77; Mo -2.23 -1.91 -6.77; Mo 2.22 -1.99 6.81; Mo -2.23 -1.99 6.81; Mo 2.22 4.74 5.39; Mo -2.23 4.74 5.39; Mo 2.22 4.81 -5.35; Mo -2.23 4.82 -5.35; Mo 2.23 0.78 -7.26; Mo -2.23 0.78 -7.26; Mo 2.22 0.69 7.29; Mo -2.23 0.69 7.29; Mo 0.00 6.74 4.41; Mo 0.00 6.81 -4.38; Mo 2.22 -4.60 -6.29; Mo -2.23 -4.59 -6.29; Mo 2.22 -4.68 6.32; Mo -2.23 -4.68 6.32; Mo -0.01 -1.25 -8.19; Mo -0.01 -1.33 8.23; Mo -0.01 -3.91 -7.74; Mo 0.00 5.40 6.81; Mo 0.00 5.48 -6.77; Mo 0.00 -4.00 7.78; Mo 2.22 3.39 7.78; Mo 2.22 3.48 -7.74; Mo -2.23 3.39 7.78; Mo -2.23 3.48 -7.74; Mo -0.01 1.44 -8.67; Mo 0.00 1.34 8.69; Mo 4.45 -1.25 -8.19; Mo -4.46 -1.25 -8.19; Mo 4.45 -1.33 8.23; Mo -4.46 -1.33 8.23; Mo 0.00 -6.61 -7.26; Mo 4.45 1.44 -8.67; Mo 4.45 1.34 8.69; Mo -4.46 1.44 -8.67; Mo -4.46 1.34 8.69; Mo 2.22 -0.61 -9.59; Mo -2.23 -0.61 -9.59; Mo -0.01 -6.70 7.29; Mo 2.22 -0.71 9.65; Mo -2.24 -0.71 9.65; Mo 2.22 -3.24 -9.17; Mo -2.23 -3.24 -9.17; Mo 2.22 -3.33 9.20; Mo -2.23 -3.33 9.20; Mo -0.01 4.06 9.20; Mo -0.01 4.14 -9.17; Mo 2.22 2.05 10.09; Mo -2.23 2.05 10.09; Mo 2.22 2.14 -10.08; Mo -2.23 2.14 -10.08; Mo -0.01 -2.58 -10.65; Mo -0.01 0.06 -10.99; Mo -0.01 -0.03 11.03; Mo -0.01 -2.67 10.73; Mo -0.01 -5.25 -10.08; Mo -0.01 -5.34 10.09; Mo -0.01 6.68 9.64; Mo -0.01 6.78 -9.59; Mo -0.01 2.78 11.44; Mo -0.01 2.86 -11.46; Mo 4.45 0.06 -10.99; Mo -4.46 0.06 -10.99; Mo 4.45 -0.03 11.03; Mo -4.46 -0.03 11.03; Mo 2.22 4.81 -10.65; Mo -2.23 4.81 -10.65; Mo 2.22 4.72 10.73; Mo -2.23 4.72 10.73; Mo 2.22 -1.94 -12.07; Mo -2.23 -1.94 -12.07; Mo 2.22 0.77 -12.28; Mo -2.23 0.77 -12.28; Mo 2.22 -4.53 -11.45; Mo 2.22 0.71 12.30; Mo -2.23 -4.53 -11.45; Mo -2.23 0.71 12.30; Mo 2.22 -2.03 12.16; Mo -2.23 -2.03 12.16; Mo 2.22 -4.61 11.44; Mo -2.23 -4.61 11.44; Mo -0.01 5.45 -12.07; Mo -0.01 5.36 12.16; Mo -0.01 -1.26 -13.54; Mo -0.01 1.52 13.57; Mo -0.01 -3.90 -13.33; Mo -0.01 -6.61 -12.28; Mo 2.22 3.49 -13.33; Mo -2.23 3.49 -13.33; Mo -0.01 -6.68 12.30; Mo 4.45 -1.26 -13.54; Mo -4.46 -1.26 -13.54; Mo 4.45 1.52 13.57; Mo -4.46 1.52 13.57"}, "run_times": ["relaxations with the learned potential PET-MAD, which propose the guest's sites, 3 runs (128 to 168 atoms): 85 to 146 s each on 16 vCPUs (AMD EPYC, Intel Xeon).", "r²SCAN relaxation, 4 runs (128 to 129 atoms): 177 to 557 s each on 8 vCPUs (AMD EPYC).", "r²SCAN single point, with a search for lower electronic states, in the DFT code, 5 runs (128 to 168 atoms): 340 to 2,504 s each on 16 vCPUs (AMD EPYC, Intel Xeon, Intel Xeon 6975P-C).", "r²SCAN single point, with a search for lower electronic states, in the DFT code, 2 runs (128 to 168 atoms): 37 to 97 s each on one H200.", "PBEsol stresses of the perfect crystal, for its lattice, in the DFT code (1 atoms): 5 s on 16 vCPUs (AMD EPYC).", "PBEsol single point, with a search for lower electronic states, in the DFT code (128 atoms): 274 s on 16 vCPUs (AMD EPYC).", "PBEsol single point, with a search for lower electronic states, in the DFT code, 3 runs (128 to 168 atoms): 21 to 31 s each on one H200.", "RPBE stresses of the perfect crystal, for its lattice, in the DFT code (1 atoms): 4 s on 16 vCPUs (AMD EPYC).", "RPBE single point, with a search for lower electronic states, in the DFT code (128 atoms): 205 s on 16 vCPUs (AMD EPYC).", "RPBE single point, with a search for lower electronic states, in the DFT code, 4 runs (128 to 168 atoms): 17 to 39 s each on one H100.", "r²SCAN relaxation, 12 runs (168 to 169 atoms): 288 to 1,043 s each on 16 vCPUs (AMD EPYC, AMD EPYC 9755, Intel Xeon, Intel Xeon 6975P-C).", "r²SCAN single point, with a search for lower electronic states, in the DFT code, 5 runs (168 atoms): 46 to 130 s each on one H100.", "PBEsol single point, with a search for lower electronic states, in the DFT code, 3 runs (168 atoms): 31 to 47 s each on one H100.", "RPBE single point, with a search for lower electronic states, in the DFT code, 2 runs (168 atoms): 25 to 35 s each on one H200.", "r²SCAN relaxation (168 atoms): 22 s on one H200.", "r²SCAN relaxation (168 atoms): 33 s on one H100."]}